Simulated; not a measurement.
{"formula": "GdBr2F", "space_group": "P6_3/mmc", "property": "Bader charges", "method": {"name": "r²SCAN+rVV10, with Bader's analysis of the density", "program": "our DFT code", "known_error": "In our tests on over 100 crystals, our DFT code's and VASP's mean charges of an element differed by 0.01 e in the median, and by about 0.3 e at most, in perchlorates, where our DFT code's match a calculation with all the electrons."}, "notes": ["A Bader charge is not an oxidation state: in a salt it's usually smaller, and in an alloy it also counts how the atoms share the space.", "Our own script averages the atoms' charges, and gives any maximum of the density on a bond between two like atoms of a non-metal or metalloid to those atoms.", "The remaining notes are on the crystal's structure and ground state.", "The gap of a halide in r²SCAN+rVV10 is typically 25 to 35% too narrow, by our tests.", "r²SCAN+rVV10 can choose the wrong magnetic order, or give one to a crystal that really has none."], "caution": "The crystal's structure or ground state is in some doubt; see the notes after the results.", "values": {"mean_charges_e": {"Gd": 2.15, "Br": -0.66, "F": -0.82}, "mean_basin_volumes_Å3": {"Gd": 15.3, "Br": 35.3, "F": 11.1}}, "structure": {"cell": {"a": 4.011, "c": 13.957}, "sites": [["Gd", "2b", 0, 0, 0.25], ["Br", "4f", "1/3", "2/3", 0.6117], ["F", "2c", "1/3", "2/3", 0.25]], "relaxed_in": "r²SCAN+rVV10", "starting_structure": "a guess, made by putting other elements into another crystal's structure, and relaxing or resizing it with learned potentials"}, "ground_state": {"method": "r²SCAN+rVV10", "program": "our DFT code", "energy_above_hull_meV_per_atom": 0, "magnetic_order": "ferromagnetic", "kind_of_order_is_decided_in_this_method": false}, "notes_on_the_results": {"notes": ["The remaining notes are on the crystal's structure and ground state.", "The magnetic order is undecided, since the lowest states are too close to rank with confidence."]}, "run_times": {"this_property": ["Our DFT code, r²SCAN+rVV10 single point with Bader charges (8 atoms, 243 k-points, spin-polarised): 75 s on 4 vCPUs (Intel Xeon)."]}}